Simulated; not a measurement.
{"series": "Slip in diamond-cubic Ge", "what_changes": "the fault or slip", "about": "These values are gathered from the members' own records, and the series may have further members that aren't given here. A pair of members is compared in the methods that have both. The methods disagree on it if two put it in opposite orders, each by more than any stated margin, and it's otherwise too close to tell if one is within that margin. Signs are counted likewise. A percentage is null where the mean size is within the margin. Agreement between methods doesn't show that they're right.", "quantities": [{"quantity": "the highest energy on the straight path, in mJ/m²", "methods_and_checks": ["r²SCAN relaxed a member in the DFT code, with plane waves and PAW, and any other functional is a single point on that structure, scaled to its own volume but for HSE06 and TASK. The energy of slip hasn't been checked against measurements."], "members": [{"member": "slip by 1/2[1 -1 0] on (1 1 0)", "r2SCAN": 1720.0, "HSE06": 1811.0, "PBEsol": 1294.0, "LDA": 1351.0}, {"member": "slip by 1/2[1 -1 0] on (1 1 1), in the glide set", "note": "In HSE06 the DFT code warned of excitonic_instability and gap_may_close. That is a numerical caution on a cell with little or no gap, and not a finding.", "r2SCAN": 3643.0, "HSE06": 3784.0, "PBEsol": 3281.0, "LDA": 3428.0}, {"member": "slip by 1/2[1 -1 0] on (1 1 1), in the shuffle set", "note": "In HSE06 the DFT code warned of gap_may_close. That is a numerical caution on a cell with little or no gap, and not a finding.", "r2SCAN": 1513.0, "HSE06": 1602.0, "PBEsol": 1204.0, "LDA": 1249.0}, {"member": "slip by 1/2[1 1 0] on (0 0 1)", "note": "In HSE06 the DFT code warned of gap_may_close. That is a numerical caution on a cell with little or no gap, and not a finding.", "r2SCAN": 2133.0, "HSE06": 2178.0, "PBEsol": 1683.0, "LDA": 1758.0}, {"member": "slip by 1/6[1 1 -2] on (1 1 1), in the glide set", "r2SCAN": 1664.0, "HSE06": 1736.0, "PBEsol": 1484.0, "LDA": 1545.0}, {"member": "slip by 1/6[1 1 -2] on (1 1 1), in the glide set, beside an intrinsic fault, as in twinning", "r2SCAN": 1702.0, "HSE06": 1769.0, "PBEsol": 1521.0, "LDA": 1582.0}], "agreement": {"margin": 5.0, "all methods": {"on_each_member's_sign": {"agree": 6, "disagree": 0}, "on_each_pair's_order": {"agree": 13, "disagree": 2}}, "HSE06 against r2SCAN": {"on_each_member's_sign": {"agree": 6, "disagree": 0}, "on_each_pair's_order": {"agree": 15, "disagree": 0}, "mean_difference": 84.2, "mean_absolute_difference_as_percent_of_the_mean_size": 4.1, "mean_absolute_difference_in_changes_between_members_as_percent_of_their_mean_size": 4.7}, "PBEsol against r2SCAN": {"on_each_member's_sign": {"agree": 6, "disagree": 0}, "on_each_pair's_order": {"agree": 13, "disagree": 2}, "mean_difference": -318.0, "mean_absolute_difference_as_percent_of_the_mean_size": 15.4, "mean_absolute_difference_in_changes_between_members_as_percent_of_their_mean_size": 17.7}, "LDA against r2SCAN": {"on_each_member's_sign": {"agree": 6, "disagree": 0}, "on_each_pair's_order": {"agree": 13, "disagree": 2}, "mean_difference": -244.0, "mean_absolute_difference_as_percent_of_the_mean_size": 11.8, "mean_absolute_difference_in_changes_between_members_as_percent_of_their_mean_size": 17.2}}}, {"quantity": "the highest energy on the path that relaxes sideways, in mJ/m²", "methods_and_checks": ["r²SCAN relaxed a member in the DFT code, with plane waves and PAW, and any other functional is a single point on that structure, scaled to its own volume but for HSE06 and TASK. The energy of slip hasn't been checked against measurements."], "members": [{"member": "slip by 1/2[1 -1 0] on (1 1 1), in the glide set", "note": "In HSE06 the DFT code warned of excitonic_instability and gap_may_close. That is a numerical caution on a cell with little or no gap, and not a finding.", "r2SCAN": 1661.0, "HSE06": 1726.0, "PBEsol": 1482.0, "LDA": 1543.0}, {"member": "slip by 1/2[1 -1 0] on (1 1 1), in the shuffle set", "note": "In HSE06 the DFT code warned of gap_may_close. That is a numerical caution on a cell with little or no gap, and not a finding.", "r2SCAN": 1437.0, "HSE06": 1527.0, "PBEsol": 1122.0, "LDA": 1160.0}], "agreement": {"margin": 5.0, "all methods": {"on_each_member's_sign": {"agree": 2, "disagree": 0}, "on_each_pair's_order": {"agree": 1, "disagree": 0}}, "HSE06 against r2SCAN": {"on_each_member's_sign": {"agree": 2, "disagree": 0}, "on_each_pair's_order": {"agree": 1, "disagree": 0}, "mean_difference": 77.5, "mean_absolute_difference_as_percent_of_the_mean_size": 5.0, "mean_absolute_difference_in_changes_between_members_as_percent_of_their_mean_size": 11.2}, "PBEsol against r2SCAN": {"on_each_member's_sign": {"agree": 2, "disagree": 0}, "on_each_pair's_order": {"agree": 1, "disagree": 0}, "mean_difference": -247.0, "mean_absolute_difference_as_percent_of_the_mean_size": 15.9, "mean_absolute_difference_in_changes_between_members_as_percent_of_their_mean_size": 60.7}, "LDA against r2SCAN": {"on_each_member's_sign": {"agree": 2, "disagree": 0}, "on_each_pair's_order": {"agree": 1, "disagree": 0}, "mean_difference": -198.0, "mean_absolute_difference_as_percent_of_the_mean_size": 12.8, "mean_absolute_difference_in_changes_between_members_as_percent_of_their_mean_size": 71.0}}}]}